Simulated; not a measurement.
{"formula": "Ti2O", "space_group": "Pnnm", "property": "Bader charges", "method": {"name": "r²SCAN, with Bader's analysis of the density", "program": "our DFT code", "known_error": "In our tests on over 100 crystals, our DFT code's and VASP's mean charges of an element differed by 0.01 e in the median, and by about 0.3 e at most, in perchlorates, where our DFT code's match a calculation with all the electrons."}, "notes": ["Sites are numbered by element in the order of the structure's list, and are given only where an element's atoms differ by 0.05 e or more.", "A Bader charge is not an oxidation state: in a salt it's usually smaller, and in an alloy it also counts how the atoms share the space.", "Our own script averages the atoms' charges, and gives any maximum of the density on a bond between two like atoms of a non-metal or metalloid to those atoms.", "Electrons between the atoms, as in an electride, count as an atom's unless the density has a maximum there."], "values": {"mean_charges_e": {"Ti": 0.73, "O": -1.46}, "charges_of_unlike_sites_e": {"Ti1": 0.52, "Ti2": 0.83}, "mean_basin_volumes_Å3": {"Ti": 13.2, "O": 9.8}}, "structure": {"cell": {"a": 4.76, "b": 5.108, "c": 8.936}, "sites": [["Ti", "4g", 0.2712, 0.3246, 0], ["Ti", "8h", 0.2439, 0.3364, 0.3299], ["O", "2a", 0, 0, 0], ["O", "4f", 0, 0.5, 0.1578]], "relaxed_in": "r²SCAN", "starting_structure": "a guess, made by putting other elements into another crystal's structure, and relaxing or resizing it with learned potentials"}, "ground_state": {"method": "r²SCAN", "program": "our DFT code", "energy_above_hull_meV_per_atom": 0, "magnetic_order": "none"}, "run_times": {"this_property": ["Our DFT code, r²SCAN single point with Bader charges (18 atoms, 392 k-points): 24 s on 16 vCPUs (AMD EPYC)."]}}